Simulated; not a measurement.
{"formula": "LaHo2TaO7", "space_group": "Cmcm", "property": "orbital make-up of the electronic states", "method": {"name": "r²SCAN, with Löwdin's projections of the states", "program": "our DFT code", "known_error": "In our tests on 61 crystals, our DFT code and VASP agreed within 0.05 eV on a centre and 1 point on a share nine times in ten, but another choice of orbitals often changes a share by 10 to 60% of itself, and typically moves a centre by 0.1 eV, or by 0.3 for an early metal's d and 0.7 for a metal's p."}, "notes": ["Our DFT code projects the states on free atoms' orbitals, made orthogonal by Löwdin's method, and our own script averages over energy, so counts and shares are approximate.", "A shell's centre is the mean energy of the middle 80% of its filled states, over all its element's atoms, and its marks are the means around their 10% and 90% points. Its count includes its share of the bonds, so a formally empty shell has one too.", "What a shell has below the lowest energy that is counted, as in the 2s bands of N, O and F, is left out, so its count can be short.", "Energies are from the valence-band top, and states are counted down to −12 eV. A shell may have gaps between its marks, so its centre is a mean and needn't be a level. Weight in a distant band can pull a mark far out, and the centre too.", "The shares of the highest filled and the lowest empty state are means over any states that are degenerate with them. Those within 0.3 eV can differ, since a flatter band nearby can outweigh that state.", "The rest of the states lies in shells that aren't named, such as most elements' outer s, or in no orbital, as between the atoms. Most metals' empty p shells aren't projected on, so their neighbours' counts and shares take in part of that weight.", "The d shells of La and Ho are wide enough to take in part of the neighbours' states, so their weight in the filled states can be too high.", "The f shell of La is empty in the free atom, so its count is mixed in from other states, and its weight in the filled states depends much on the projection.", "These states are calculated without spin–orbit coupling, which would split Ta 5d.", "The remaining notes are on the crystal's structure and ground state.", "Ho is calculated as trivalent, with its 4f electrons held in the core, so their moment and levels are left out. Its PAW file is pslibrary's, regenerated with an added f projector that was set by agreement with VASP.", "The gap in r²SCAN is usually too narrow, but the 4f levels that are left out, above all Pr's and Tb's, can really lie inside a wide gap, and make the real one narrower still.", "With spin–orbit coupling a gap in r²SCAN is usually too narrow, so it needn't be nearer the real one than the gap without.", "The ground state's values with spin–orbit coupling are our DFT code's without it, plus the changes that VASP finds in r²SCAN, since our DFT code can't add it with our PAW files that hold 4f electrons in the core."], "caution": "The crystal's structure or ground state is in some doubt; see the notes after the results.", "values": {"filled_shells": {"La 5d": {"electrons_per_atom": 1.1, "centre_eV": -2.21, "lower_mark_eV": -3.5, "upper_mark_eV": -0.9}, "La 4f": {"electrons_per_atom": 0.2, "centre_eV": -1.1, "lower_mark_eV": -2.5, "upper_mark_eV": -0.5}, "Ho 5d": {"electrons_per_atom": 1.2, "centre_eV": -2.43, "lower_mark_eV": -4.0, "upper_mark_eV": -1.0}, "Ta 5d": {"electrons_per_atom": 2.3, "centre_eV": -3.75, "lower_mark_eV": -5.0, "upper_mark_eV": -2.0}, "O 2p": {"electrons_per_atom": 4.9, "centre_eV": -1.94, "lower_mark_eV": -4.0, "upper_mark_eV": -0.6}}, "shares_within_0.3_eV_of_the_valence_band_top_percent": {"O 2p": 95, "Ho 5d": 1, "La 5d": 1, "La 4f": 1, "the rest": 3}, "shares_within_0.3_eV_of_the_conduction_band_bottom_percent": {"Ta 5d": 76, "O 2p": 14, "Ho 5d": 5, "La 4f": 1, "La 5d": 1, "the rest": 3}, "shares_of_the_highest_filled_state_percent": {"O 2p": 97, "Ho 5d": 1, "the rest": 2}, "shares_of_the_lowest_empty_state_percent": {"Ta 5d": 82, "O 2p": 11, "Ho 5d": 6, "La 5d": 1, "the rest": 1}}, "structure": {"cell": {"a": 7.52, "b": 10.523, "c": 7.565}, "sites": [["La", "4a", 0, 0, 0], ["Ho", "8g", 0.2326, 0.2664, 0.25], ["Ta", "4b", 0, 0.5, 0], ["O", "4c", 0, 0.1456, 0.25], ["O", "4c", 0, 0.4357, 0.25], ["O", "4c", 0, 0.8601, 0.25], ["O", "16h", 0.192, 0.3734, 0.5328]], "relaxed_in": "r²SCAN", "starting_structure": "a guess, made by putting other elements into another crystal's structure, and relaxing or resizing it with learned potentials"}, "ground_state": {"method": "r²SCAN", "program": "our DFT code", "energy_above_hull_meV_per_atom": 0, "magnetic_order_without_4f_moments": "none"}, "notes_on_the_results": {"notes": ["The remaining notes are on the crystal's structure and ground state.", "The ground state's band edges weren't searched for again with spin–orbit coupling, so its gap with that may be too wide."]}, "run_times": {"this_property": ["Our DFT code, r²SCAN single point with density of states (22 atoms, 4×4×4 k-mesh, 648-point k-mesh for the density of states): 61 s on 16 vCPUs (Intel Xeon)."]}}